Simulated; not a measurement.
{"formula": "YNi4Cu", "space_group": "P-6m2", "property": "magnetocrystalline anisotropy and orbital moments", "method": {"name": "r²SCAN with spin–orbit coupling, in the projected form, by second variation, summed by tetrahedra, without the spins' canting", "program": "dft", "known_error": "On 20 ferromagnetic metals in our tests, given their measured structures and orders, it had the measured easy direction for 16 and the anisotropy constant within a factor of two for 10, but another order can reverse its sign. r²SCAN has no unique form for spins that can tilt. On 60 random magnets with small cells, in the DFT code but with smearing, older PAW data and coarser k-meshes, the spin–orbit part in its multicollinear form, which we trust less, differed from the projected form's by a median of 21%, and had the other sign for 6."}, "notes": ["The anisotropy is for 0 K, and includes the dipolar energy. We haven't tested the orbital moments against measurements.", "An element's sites are numbered as they come in the structure."], "caution": "Some of these results are doubtful; see the notes after them.", "values": {"anisotropy_constant_MJ_per_m3": -0.062, "anisotropy_energy_meV_per_magnetic_atom": -0.0078, "easy_plane_at_right_angles_to": "c", "direction_is_clear_of_the_k_point_error": false, "spin_magnetisation_T": 0.18, "orbital_moments_μB": {"spins along c": {"Y": -0.002, "Ni1": 0.02, "Ni2": 0.03}, "spins along a": {"Y": -0.003, "Ni1": 0.027, "Ni2": 0.029}}}, "structure": {"cell": {"a": 4.875, "c": 3.919}, "sites": [["Y", "1a", 0, 0, 0], ["Ni", "1c", "1/3", "2/3", 0], ["Ni", "3k", 0.4994, 0.5006, 0.5], ["Cu", "1e", "2/3", "1/3", 0]], "relaxed_in": "r²SCAN", "starting_structure": "a guess, made by putting other elements into another crystal's structure, and relaxing or resizing it with learned potentials"}, "ground_state": {"method": "r²SCAN", "program": "dft", "energy_above_hull_meV_per_atom": 2, "magnetic_order": "ferromagnetic"}, "notes_on_the_results": {"notes": ["Spin–orbit coupling is added to the collinear state by second variation. In r²SCAN the spin moments within atomic spheres are Y −0.05, Ni1 0.39, Ni2 0.38 μB.", "The spins come out lying in the plane at right angles to c. Along c they cost 0.0078 meV per magnetic atom more, so K = −0.062 MJ/m³, to within about 0.055 from the k-points and how they are summed. K is too near its error, so which direction is easier isn't settled.", "In meV per magnetic atom, the energy along a less that along c is made of −0.0029 from spin–orbit coupling in second variation with smearing, −0.0052 from removing the smearing and +0.0002 from the dipolar fields between the atoms (without a sample's shape). Half the change in each element's spin–orbit energy is Y −0.0019, Ni −0.0020, Cu +0.0010. That splits what two elements cause together equally between them, and would add up to the first part if second order were exact. The shares leave out what removing the smearing adds, so they are at best a rough guide to which element causes the anisotropy.", "Orbital moments are means over a site's atoms, projected on orthogonalised (Löwdin) atomic orbitals, in second variation, and positive where parallel to the atom's spin.", "The anisotropy field 2|K|/M would be 0.86 T, but no field, magnetic hardness or energy product is given as a value, since K's sign isn't settled.", "The dipolar part is summed over the spin density of the run without spin–orbit coupling. It leaves out each atom's field on itself, taking an atom to be all the points that lie nearest to it. With touching spheres as the atoms, it would be +0.0003 meV per magnetic atom, in place of +0.0002.", "In its projected form, r²SCAN sees the spin density only along the direction that is being tested, so a tilt of the spins away from that direction has no exchange field. Symmetry lets the spins cant when they lie along some of these directions. The projected form leaves out the energy of that canting, which can exceed the whole anisotropy, and reverse its sign.", "The finest k-mesh has 5,120 points. The directions' energies are summed on it by tetrahedra, which have no smearing but converge more slowly with the k-mesh. The density, the spin and orbital moments and the elements' shares have a Gaussian smearing of 0.1 eV. The PAW data and the cutoff, of 528 eV, are the defaults of the DFT code.", "The remaining notes are on the crystal's structure and ground state.", "DFT often gives a metal weak moments that the real one lacks, so this one's may not be real."]}, "run_times": {"this_property": ["r²SCAN single point (6 atoms, 640 k-points, spin-polarised): 18 s on 4 vCPUs (Intel Xeon).", "NumPy and SciPy, dipolar sum over the spin density: 2 s on 4 vCPUs (Intel Xeon).", "r²SCAN single point with force-theorem magnetic anisotropy, continued from the converged state (6 atoms, 640 k-points, 5,120-point k-mesh for the non-self-consistent bands, spin-polarised): 2.6 min on 4 vCPUs (Intel Xeon).", "Together these used 12 vCPU-minutes."]}}